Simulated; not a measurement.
{"property": "segregation of a dopant, solute or vacancy to a planar fault", "host": "Hf", "host_structure": "hcp", "fault": "I2 stacking fault on (0 0 0 1)", "guest": "interstitial C", "series": ["Interstitials at the I2 stacking fault on (0 0 0 1) in hcp Hf"], "definition": "A segregation energy is that of the cell with the guest at a site, less that with it at the reference, 12.7 Å from the fault's middle. A negative one means that the fault binds the guest.", "method": "r²SCAN, with plane waves and PAW, in a fixed periodic cell of 120 sites, in which the faults lie 25 Å apart and the guest 11.1 Å from its images. The learned potential PET-MAD, which knows no charge, relaxed 11 starts, in the empty spheres near the fault and far from it. r²SCAN relaxed every atom from 4 starts, among them the potential's lowest forms, keeping each start's symmetry. The plane waves faded out smoothly about a cutoff of 390 eV, with Gaussian smearing of 0.2 eV, and energies are taken to zero width. It was relaxed on 3×3×1 k-points, and its energy is on 6×6×2. The DFT code's search for lower electronic states ran on each final structure, on the coarser mesh, and included magnetic ones. PBEsol and RPBE repeated the main sites as single points on r²SCAN's structures, at 390 and 390 eV. The structures were scaled by 0.989 for PBEsol and 1.012 for RPBE, which brings the pure host to that functional's own volume. There is no spin–orbit coupling, and no vibration or temperature. Neighbours are listed out to 3.81 Å, or to 1.22 times the nearest one's distance if that is more.", "known_errors": "These segregation energies haven't been checked against measurements. Wider or longer cells, or denser k-meshes, moved the energies of ten substitutional solutes in nonmagnetic elemental metals by 0.005 eV (5%) on average, and at most by 0.02. Larger cells weren't tried in compounds. A search with three times the starts and no symmetry changed one of 13 cases drawn at random, none of them an interstitial, by over 0.01 eV. That was Ni in TiN, by 0.06, which can leave its site in several directions. A metal's expansion is an estimate, corrected by the finer mesh's stress and a guessed stiffness, and can differ by 0.05 Å from its relaxed structure's.", "segregation_energy_on_the_lowest_site_found_in_the_fault's_own_layers_eV": {"r2SCAN": -0.119, "PBEsol": -0.106, "RPBE": -0.09}, "agreement": "The methods agree on the sign. They span 0.029, or 28% of their mean size.", "sites": [{"height_ang": 0.0, "segregation_energy_eV": {"r2SCAN": -0.115}, "r2SCAN": {"neighbours_ang": "6 Hf at 2.266", "segregation_on_the_coarser_mesh_eV": -0.1}}, {"height_ang": -2.53, "segregation_energy_eV": {"r2SCAN": -0.119, "PBEsol": -0.106, "RPBE": -0.09}, "r2SCAN": {"neighbours_ang": "3 Hf at 2.247, 3 Hf at 2.266", "segregation_on_the_coarser_mesh_eV": -0.099}}, {"height_ang": -3.83, "segregation_energy_eV": {"r2SCAN": 1.82}, "r2SCAN": {"neighbours_ang": "3 Hf at 2.072, 2 Hf at 2.357, 3 Hf at 3.680", "segregation_on_the_coarser_mesh_eV": 1.829}}, {"height_ang": 12.67, "role": "the reference", "stands_at_eV": 0.0, "r2SCAN": {"neighbours_ang": "6 Hf at 2.240"}}], "relaxation_volume_at_the_reference_from_the_cell's_pressure_r2SCAN_ang3": 6.8, "clean_fault_r2SCAN": {"energy_mJ_per_m2": 346, "expansion_along_the_normal_ang": 0.1, "volume_for_each_site_ang3": 22.45}, "perfect_crystal_r2SCAN": {"space_group": "P6_3/mmc (194)", "unstrained_cell_to_which_the_indices_refer": {"a_ang": 3.198, "b_ang": 3.198, "c_ang": 5.047, "alpha": 90.0, "beta": 90.0, "gamma": 120.0}, "bulk_modulus_at_fixed_shape_and_sites_GPa": 110}, "structures_r2SCAN": {"about": "The atoms are those nearest the guest, in Å from it, with z along the fault's normal.", "cell_ang": [[9.596, -5.54, 0.0], [0.0, 11.08, 0.0], [-1.599, -0.923, 25.337]], "at_a_height_of_-2.53_ang": ["C 0.000 0.000 0.000", "Hf 1.588 0.917 -1.300", "Hf 0.000 -1.834 -1.299", "Hf -1.588 0.917 -1.299", "Hf -1.618 -0.934 1.281", "Hf -0.002 1.868 1.283", "Hf 1.617 -0.935 1.283", "Hf 0.000 0.000 3.932", "Hf -3.233 -1.867 -1.330", "Hf 3.234 -1.866 -1.330", "Hf 0.001 3.734 -1.330", "Hf 3.259 1.882 1.283", "Hf -0.002 -3.766 1.282", "Hf -3.263 1.881 1.282", "Hf -0.001 1.854 -3.832", "Hf 1.605 -0.928 -3.832", "Hf -1.608 -0.929 -3.833", "Hf 1.605 2.761 3.818", "Hf 3.193 0.009 3.818", "Hf -1.589 -2.770 3.818", "Hf -3.194 0.009 3.818", "Hf 1.587 -2.771 3.818", "Hf -1.607 2.760 3.818", "Hf -1.595 4.610 1.250", "Hf 3.195 -3.686 1.250", "Hf -3.198 -3.686 1.251", "Hf -4.791 -0.927 1.251", "Hf 3.191 3.697 -1.305", "Hf 4.797 0.915 -1.305", "Hf 1.606 -4.611 -1.305"], "at_the_reference": ["C 0.000 0.000 0.000", "Hf -0.001 1.832 1.289", "Hf 1.586 -0.917 1.289", "Hf 0.001 -1.832 -1.289", "Hf -1.586 0.917 -1.289", "Hf -1.588 -0.917 1.289", "Hf 1.588 0.917 -1.289", "Hf 3.220 1.859 1.293", "Hf -3.220 -1.859 -1.293", "Hf 0.000 -3.719 1.293", "Hf 3.221 -1.859 -1.293", "Hf -3.221 1.859 1.293", "Hf 0.000 3.719 -1.293", "Hf 0.000 -1.860 3.801", "Hf 1.610 -0.930 -3.801", "Hf -1.610 0.930 3.801", "Hf 0.000 1.860 -3.801", "Hf 1.612 0.931 3.801", "Hf -1.612 -0.931 -3.801", "Hf -1.603 4.617 1.267", "Hf 1.603 -4.617 -1.267", "Hf 3.197 -3.696 1.267", "Hf -3.197 3.696 -1.267", "Hf 3.199 3.695 -1.266", "Hf 4.800 0.922 -1.266", "Hf -3.199 -3.695 1.266", "Hf -4.800 -0.922 1.266", "Hf 3.212 1.854 -3.794", "Hf -3.212 -1.854 3.794", "Hf -0.001 -3.710 -3.794"]}, "run_times": ["r²SCAN relaxation of the perfect crystal, in the DFT code (2 atoms): 20 s on 8 vCPUs (AMD EPYC).", "r²SCAN relaxation of a fault, with single points of it and of the perfect crystal, in the DFT code (10 atoms): 717 s on 16 vCPUs (Intel Xeon).", "a search of a guest's sites and forms on the learned potential PET-MAD (120 atoms): 55 s on 16 vCPUs (Intel Xeon).", "r²SCAN runs of the wide cell without a guest, in the DFT code, 2 runs (120 atoms): 412 to 1,050 s each on 16 vCPUs (Intel Xeon).", "r²SCAN relaxation and single point of a guest at one site, in the DFT code, 2 runs (121 atoms): 1,657 to 3,873 s each on 16 vCPUs (AMD EPYC, AMD EPYC 9755).", "r²SCAN relaxation and single point of a guest at one site, in the DFT code, 2 runs (121 atoms): 69 to 73 s each on one H100.", "PBEsol search for the perfect crystal's volume, in the DFT code (2 atoms): 12 s on 8 vCPUs (Intel Xeon).", "PBEsol single points on r²SCAN's structures, in the DFT code, 2 runs (121 atoms): 1,997 to 2,345 s each on 16 vCPUs (Intel Xeon, Intel Xeon 6975P-C).", "RPBE search for the perfect crystal's volume, in the DFT code (2 atoms): 15 s on 8 vCPUs (Intel Xeon).", "RPBE single points on r²SCAN's structures, in the DFT code (121 atoms): 1,487 s on 16 vCPUs (AMD EPYC 9755).", "RPBE single points on r²SCAN's structures, in the DFT code (121 atoms): 39 s on one H100."]}